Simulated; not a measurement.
{"material": "P6₃mc InN(11-20) on Fm-3m CrN(100)", "family": "junctions of semiconductors and insulators", "design": {"substrate": "CrN", "film": "InN", "fit": 1}, "method": "One abrupt interface between two stoichiometric slabs in vacuum, at 0 K, with the film strained to the substrate. Indices are on the axes of each space group's standard setting. Each crystal was relaxed beforehand in r²SCAN+rVV10 in VASP. The learned potential PET-MAD ranked its faces and endings, and with D3 chose the arrangement, and but for magnetic metals and some other magnets set the film's thinning and inner displacements and each slab's far face, which DFT holds as they are. r²SCAN+rVV10 in our DFT code (PAW, 480 eV, dipole correction) relaxed up to 6 Å on each side of the interface, and the same atoms of each slab alone, for up to three pairs of endings. The values are those of the pair with the highest work of separation less the cost of its two cuts, which is the potential's less what the bare slabs gain in DFT. Band edges are those of the unstrained bulk crystals in HSE06, plus any spin–orbit shift from r²SCAN in VASP, lined up by the atoms' potentials in each slab's middle, and followed to the interface along any field there.", "check_against_measurements": {"summary": "The valence offsets were compared with published measurements on 103 pairs, whatever face was measured, and the conduction offsets on 40, many of them derived from measured gaps. They were 0.91 and 0.93 eV off (root mean square). Half of the valence offsets were within 0.38 eV, but 19 missed by over 1 eV, and the worst by 3.9 eV. Sorted afterwards, those with a face that is said to be made neutral by a partly filled plane, or with a warning of a field, did no better than predicting no change, and those with a gap of over 6 eV were about 1.2 eV off. The work and the dipole are unchecked. About a fifth of the library was added after this comparison: most of its magnets, ordered alloys and semimetals, every crystal of over 24 atoms, and those with Pr, Nd or a noble gas.", "properties": {"valence offset": {"bar": "missed, with a mean error in a change of 0.92 eV, against a bar of 0.35 and 1.76 for predicting no change", "least_change_taken_as_resolved": "0.95 eV"}, "conduction offset": {"bar": "missed, with a mean error in a change of 0.70 eV, against a bar of 0.35 and 1.42 for predicting no change", "least_change_taken_as_resolved": "0.95 eV"}}}, "known_limit": "Our DFT code often warns that a k-mesh, which is shifted off Γ, lacks the crystal's symmetry. For 107 bulk crystals with that warning, the HSE06 gaps were within 0.1 eV of VASP's. Its effect on the slabs is untested.", "warnings": ["Real CrN has another antiferromagnetic order than this one.", "HSE06 can miss a magnet's gap by over 1 eV. It makes those of iron(III)'s and chromium(III)'s oxides too wide, and those of manganese(II)'s compounds too narrow.", "Nothing tests how far the two crystals would react in time, or whether this interface could be grown. Other faces, endings or oxygen contents can give very different values."], "caution": "Some of these results are doubtful; see the notes after them.", "substrate": {"formula": "CrN", "space_group": "Fm-3m", "lattice_lengths_A": [4.15, 4.15, 4.15], "face": "(100)", "cells_in_the_ending": 1, "outer_planes_before_relaxing": "Cr₂N₂, Cr₂N₂ at 2.1 Å", "on_the_relaxed_bare_face": "each element's outermost atom lies at a depth of 0.0 Å for N and 0.1 Å for Cr", "space_group_note": "The group is that without the spins. The cell was relaxed in a magnetic order of lower symmetry.", "hse06_gap_eV": 1.62, "r2scan_rvv10_gap_without_spin_orbit_coupling_eV": 0.29, "spin_orbit_coupling_included": false, "bare_ionisation_energy_eV": 4.92, "bare_electron_affinity_eV": 3.3}, "film": {"formula": "InN", "space_group": "P6_3mc", "lattice_lengths_A": [3.54, 3.54, 5.723], "face": "(11-20)", "cells_in_the_ending": 1, "outer_planes_before_relaxing": "In₂N₂, In₂N₂ at 1.8 Å", "on_the_relaxed_bare_face": "each element's outermost atom lies at a depth of 0.0 Å for N and 0.2 Å for In", "note": "The lattice lengths are the unstrained crystal's, and the bare levels the strained film's.", "hse06_gap_eV": 0.68, "r2scan_rvv10_gap_without_spin_orbit_coupling_eV": 0.04, "spin_orbit_coupling_included": true, "bare_ionisation_energy_eV": 5.93, "bare_electron_affinity_eV": 5.25}, "fit": "1 cell of InN(11-20) on 2 of CrN(100), with [0001] along [01-1], in 34.4 Å² and 140 atoms; the film is strained by +0.7% and −2.6% in the plane and +1.2% along its normal", "values": {"valence_offset_eV": -0.48, "conduction_offset_eV": -1.41, "work_of_separation_J_per_m2": 1.66, "shortest_distance_across_A": 2.07, "interface_dipole_eV": 0.53, "alignment": "staggered (type II), with the lower conduction edge in InN and the higher valence edge in CrN"}, "standard_errors": {"valence_offset_eV": 0.2, "conduction_offset_eV": 0.2, "interface_dipole_eV": 0.2}, "definitions": {"valence_offset_eV": "The film's valence edge less the substrate's.", "conduction_offset_eV": "The film's conduction edge less the substrate's.", "work_of_separation_J_per_m2": "The energy to part the interface into two relaxed slabs, with the film still strained.", "shortest_distance_across_A": "The shortest distance between an atom of the substrate and one of the film.", "interface_dipole_eV": "How far joining raises the film's levels against the substrate's, from where a common vacuum level puts them.", "standard_errors": "Rough allowances for tied endings, a field in a slab, charge in r²SCAN's bands or a semimetal's gap on the k-mesh. They aren't statistical, and leave out the method's own error."}, "search": ["the learned potential PET-MAD, with D3's dispersion, relaxed 32 placings, and has a work of separation of 1.11 J/m² for this one", "CrN ends, before relaxing and in one cell of its face, in Cr₂N₂, Cr₂N₂ at 2.1 Å", "InN ends, before relaxing and in one cell of its face, in In₂N₂, In₂N₂ at 1.8 Å", "the potential has no spin, and was given Al in place of Cr", "in the search, magnetic CrN kept its bulk's structure throughout"], "other_endings": [], "bonding": "shortest distance across 2.07 Å (N–Cr, the film's atom first); contacts within 1.17 times their covalent radii and 0.7 Å of both atoms' shortest: N–Cr 5.8 per nm² at 2.07 Å, In–Cr 5.8 per nm² at 2.81 Å", "magnetism": ["bulk CrN is antiferromagnetic, with 2.8 µB on Cr, which came lowest from 3 collinear starts in VASP's r²SCAN before it was relaxed, by 23 meV for each magnetic atom; longer and non-collinear orders weren't tried, and the real crystal's may differ", "in our DFT code's spheres, which differ from VASP's, its magnetic atoms nearest the interface have 2.2 to 2.4 µB on Cr, against 2.3 µB on Cr at the bare face; inside the slab they have 2.3 to 2.4 µB on Cr", "CrN's cells are counted as magnetic ones, and its slab's moments needn't cancel", "with spins started as in the bulk, the joined cell has 0.0 µB, and its parts 0.0"], "moments_of_the_structures_atoms_bohr_magnetons": [2.42, -0.0, -2.42, 0.0, 2.35, 0.04, -2.35, -0.04, 2.37, -0.0, -2.37, 0.0, 2.36, -0.0, -2.36, 0.0, 2.36, 0.0, -2.36, -0.0, 2.36, 0.0, -2.36, 0.0, 2.36, 0.0, -2.37, -0.0, 2.36, 0.0, -2.36, -0.0, 2.32, -0.01, -2.35, 0.01, 2.26, -0.0, -2.26, 0.04, 2.15, 0.03, -2.36, -0.03, 2.42, -0.0, -2.42, 0.0, 2.35, 0.04, -2.35, -0.04, 2.37, -0.0, -2.37, 0.0, 2.36, -0.0, -2.36, 0.0, 2.36, 0.0, -2.36, -0.0, 2.36, -0.0, -2.36, -0.0, 2.37, 0.0, -2.36, -0.0, 2.34, 0.0, -2.34, -0.0, 2.35, 0.0, -2.32, -0.0, 2.26, -0.04, -2.26, 0.0, 2.36, -0.0, -2.15, 0.0, 0.0, 0.0, 0.0, -0.0, 0.0, 0.0, -0.0, -0.0, 0.0, 0.0, -0.0, -0.0, 0.0, 0.0, -0.0, -0.0, 0.0, -0.0, -0.0, -0.0, 0.0, 0.0, -0.0, 0.0, 0.0, -0.0, -0.0, -0.0, 0.0, 0.0, -0.0, 0.0, 0.0, -0.0, 0.0, -0.0, -0.0, 0.0, -0.0, 0.0, 0.0, -0.0, 0.0, -0.0, 0.0, -0.0, -0.01, 0.01, 0.01, -0.01, 0.03, -0.03], "structure": {"cell_A": [[0.0, 5.765, 0.0], [-5.971, 0.0, 0.0], [0.0, 0.0, 57.6]], "symbols": "Cr N Cr N Cr N Cr N Cr N Cr N Cr N Cr N Cr N Cr N Cr N Cr N Cr N Cr N Cr N Cr N Cr N Cr N Cr N Cr N Cr N Cr N Cr N Cr N Cr N Cr N Cr N Cr N Cr N Cr N Cr N Cr N Cr N Cr N Cr N Cr N Cr N Cr N Cr N Cr N Cr N Cr N Cr N Cr N In In N N In In N N In In N N In In N N In In N N In In N N In In N N In In N N In In N N In In N N In In N N In In N N In In N N", "substrate_atoms": 88, "positions_from_the_learned_potential_A": [[-0.0, 1.84, 6.57], [-1.49, 3.28, 6.57], [-0.0, 4.72, 6.57], [-1.49, 0.4, 6.57], [-1.49, 3.38, 8.64], [-0.0, 4.83, 8.64], [-1.49, 0.5, 8.64], [-0.0, 1.94, 8.64], [-0.0, 4.93, 10.71], [-1.49, 0.61, 10.71], [-0.0, 2.05, 10.71], [-1.49, 3.49, 10.71], [-1.49, 0.71, 12.79], [-0.0, 2.15, 12.79], [-1.49, 3.59, 12.79], [-0.0, 5.03, 12.79], [-0.0, 2.26, 14.86], [-1.49, 3.7, 14.86], [-0.0, 5.14, 14.86], [-1.49, 0.82, 14.86], [-1.49, 3.8, 16.93], [-0.0, 5.24, 16.93], [-1.49, 0.92, 16.93], [-0.0, 2.36, 16.93], [-0.0, 5.35, 19.0], [-1.49, 1.02, 19.0], [-0.0, 2.47, 19.0], [-1.49, 3.91, 19.0], [-1.49, 1.13, 21.08], [-0.0, 2.57, 21.08], [-1.49, 4.01, 21.08], [-0.0, 5.45, 21.08], [-0.0, 2.67, 23.15], [-1.49, 4.12, 23.15], [-0.0, 5.56, 23.15], [-1.49, 1.23, 23.15], [-1.49, 4.22, 25.22], [0.0, 5.66, 25.22], [-1.49, 1.34, 25.22], [-0.0, 2.78, 25.22], [-2.99, -0.0, 27.29], [-1.49, 1.44, 27.29], [-2.99, 2.88, 27.29], [-1.49, 4.32, 27.29], [-2.99, 1.84, 6.57], [-4.48, 3.28, 6.57], [-2.99, 4.72, 6.57], [-4.48, 0.4, 6.57], [-4.48, 3.38, 8.64], [-2.99, 4.83, 8.64], [-4.48, 0.5, 8.64], [-2.99, 1.94, 8.64], [-2.99, 4.93, 10.71], [-4.48, 0.61, 10.71], [-2.99, 2.05, 10.71], [-4.48, 3.49, 10.71], [-4.48, 0.71, 12.79], [-2.99, 2.15, 12.79], [-4.48, 3.59, 12.79], [-2.99, 5.03, 12.79], [-2.99, 2.26, 14.86], [-4.48, 3.7, 14.86], [-2.99, 5.14, 14.86], [-4.48, 0.82, 14.86], [-4.48, 3.8, 16.93], [-2.99, 5.24, 16.93], [-4.48, 0.92, 16.93], [-2.99, 2.36, 16.93], [-2.99, 5.35, 19.0], [-4.48, 1.02, 19.0], [-2.99, 2.47, 19.0], [-4.48, 3.91, 19.0], [-4.48, 1.13, 21.08], [-2.99, 2.57, 21.08], [-4.48, 4.01, 21.08], [-2.99, 5.45, 21.08], [-2.99, 2.67, 23.15], [-4.48, 4.12, 23.15], [-2.99, 5.56, 23.15], [-4.48, 1.23, 23.15], [-4.48, 4.22, 25.22], [-2.99, 5.66, 25.22], [-4.48, 1.34, 25.22], [-2.99, 2.78, 25.22], [0.0, 0.0, 27.29], [-4.48, 1.44, 27.29], [0.0, 2.88, 27.29], [-4.48, 4.32, 27.29], [-3.67, 4.72, 50.78], [-5.28, 1.83, 50.78], [-3.41, 2.69, 51.03], [-5.55, 5.57, 51.03], [-0.51, 4.86, 49.24], [-2.47, 1.98, 49.24], [-0.46, 2.7, 49.2], [-2.52, 5.58, 49.2], [-3.48, 4.86, 47.39], [-5.47, 1.97, 47.39], [-3.45, 2.69, 47.43], [-5.5, 5.57, 47.43], [-0.48, 4.87, 45.63], [-2.5, 1.99, 45.63], [-0.47, 2.7, 45.63], [-2.51, 5.58, 45.63], [-3.47, 4.87, 43.84], [-5.48, 1.99, 43.84], [-3.46, 2.7, 43.84], [-5.49, 5.58, 43.84], [-0.48, 4.87, 42.05], [-2.5, 1.99, 42.05], [-0.47, 2.7, 42.05], [-2.51, 5.58, 42.05], [-3.47, 4.87, 40.26], [-5.48, 1.99, 40.26], [-3.46, 2.7, 40.26], [-5.49, 5.58, 40.26], [-0.48, 4.87, 38.47], [-2.5, 1.99, 38.47], [-0.47, 2.7, 38.47], [-2.51, 5.58, 38.47], [-3.47, 4.87, 36.68], [-5.48, 1.99, 36.68], [-3.46, 2.7, 36.68], [-5.49, 5.58, 36.68], [-0.48, 4.87, 34.89], [-2.5, 1.99, 34.89], [-0.47, 2.7, 34.89], [-2.51, 5.58, 34.89], [-3.51, 4.85, 33.15], [-5.44, 1.97, 33.15], [-3.42, 2.69, 33.07], [-5.53, 5.57, 33.07], [-0.6, 4.86, 31.29], [-2.38, 1.97, 31.29], [-0.38, 2.71, 31.32], [-2.6, 5.59, 31.32], [-3.78, 4.68, 29.78], [-5.17, 1.8, 29.78], [-3.28, 2.71, 29.51], [-5.67, 5.59, 29.51]], "relaxed_positions_A": [[0.0, 1.84, 6.57], [-1.49, 3.28, 6.57], [0.0, 4.72, 6.57], [-1.49, 0.4, 6.57], [-1.49, 3.38, 8.64], [0.0, 4.83, 8.64], [-1.49, 0.5, 8.64], [0.0, 1.94, 8.64], [0.0, 4.93, 10.71], [-1.49, 0.61, 10.71], [0.0, 2.05, 10.71], [-1.49, 3.49, 10.71], [-1.49, 0.71, 12.79], [0.0, 2.15, 12.79], [-1.49, 3.59, 12.79], [0.0, 5.03, 12.79], [0.0, 2.26, 14.86], [-1.49, 3.7, 14.86], [0.0, 5.14, 14.86], [-1.49, 0.82, 14.86], [-1.49, 3.8, 16.93], [0.0, 5.24, 16.93], [-1.49, 0.92, 16.93], [0.0, 2.36, 16.93], [0.0, 5.35, 19.0], [-1.49, 1.02, 19.0], [0.0, 2.47, 19.0], [-1.49, 3.91, 19.0], [-1.49, 1.13, 21.08], [0.0, 2.57, 21.08], [-1.49, 4.01, 21.08], [0.0, 5.45, 21.08], [0.0, 2.68, 23.12], [-1.5, 4.12, 23.15], [0.0, 5.55, 23.17], [-1.49, 1.23, 23.15], [-1.51, 4.25, 25.22], [-0.01, 5.66, 25.23], [-1.47, 1.37, 25.22], [0.0, 2.77, 25.19], [-2.91, -0.01, 27.12], [-1.46, 1.43, 27.3], [-3.02, 2.77, 27.46], [-1.52, 4.31, 27.3], [-2.99, 1.84, 6.57], [-4.48, 3.28, 6.57], [-2.99, 4.72, 6.57], [-4.48, 0.4, 6.57], [-4.48, 3.38, 8.64], [-2.99, 4.83, 8.64], [-4.48, 0.5, 8.64], [-2.99, 1.94, 8.64], [-2.99, 4.93, 10.71], [-4.48, 0.61, 10.71], [-2.99, 2.05, 10.71], [-4.48, 3.49, 10.71], [-4.48, 0.71, 12.79], [-2.99, 2.15, 12.79], [-4.48, 3.59, 12.79], [-2.99, 5.03, 12.79], [-2.99, 2.26, 14.86], [-4.48, 3.7, 14.86], [-2.99, 5.14, 14.86], [-4.48, 0.82, 14.86], [-4.48, 3.8, 16.93], [-2.99, 5.24, 16.93], [-4.48, 0.92, 16.93], [-2.99, 2.36, 16.93], [-2.99, 5.35, 19.0], [-4.48, 1.02, 19.0], [-2.99, 2.47, 19.0], [-4.48, 3.91, 19.0], [-4.48, 1.13, 21.08], [-2.99, 2.57, 21.08], [-4.48, 4.01, 21.08], [-2.99, 5.45, 21.08], [-2.99, 2.67, 23.17], [-4.47, 4.12, 23.12], [-2.99, 5.57, 23.12], [-4.48, 1.23, 23.12], [-4.47, 4.23, 25.22], [-2.99, 5.65, 25.19], [-4.48, 1.35, 25.22], [-2.98, 2.78, 25.23], [0.04, -0.11, 27.46], [-4.51, 1.4, 27.23], [-0.08, 2.87, 27.12], [-4.45, 4.28, 27.23], [-3.67, 4.73, 50.76], [-5.28, 1.84, 50.76], [-3.41, 2.7, 51.01], [-5.55, 5.58, 51.01], [-0.51, 4.87, 49.22], [-2.47, 1.99, 49.22], [-0.46, 2.71, 49.18], [-2.52, 5.59, 49.18], [-3.48, 4.87, 47.37], [-5.47, 1.98, 47.37], [-3.45, 2.7, 47.41], [-5.51, 5.58, 47.41], [-0.48, 4.88, 45.61], [-2.5, 1.99, 45.61], [-0.47, 2.71, 45.61], [-2.51, 5.59, 45.61], [-3.47, 4.88, 43.82], [-5.49, 1.99, 43.82], [-3.46, 2.71, 43.82], [-5.49, 5.59, 43.82], [-0.48, 4.88, 42.03], [-2.5, 1.99, 42.03], [-0.47, 2.71, 42.03], [-2.51, 5.59, 42.03], [-3.47, 4.88, 40.24], [-5.49, 1.99, 40.24], [-3.46, 2.71, 40.24], [-5.49, 5.59, 40.24], [-0.48, 4.88, 38.45], [-2.5, 1.99, 38.45], [-0.47, 2.71, 38.45], [-2.51, 5.59, 38.45], [-3.47, 4.88, 36.66], [-5.49, 1.99, 36.66], [-3.46, 2.71, 36.66], [-5.49, 5.59, 36.66], [-0.48, 4.88, 34.87], [-2.5, 1.99, 34.87], [-0.47, 2.71, 34.87], [-2.51, 5.59, 34.87], [-3.5, 4.87, 33.11], [-5.46, 1.98, 33.11], [-3.43, 2.7, 33.06], [-5.52, 5.59, 33.06], [-0.56, 4.87, 31.27], [-2.43, 1.99, 31.27], [-0.42, 2.73, 31.31], [-2.56, 5.61, 31.32], [-3.64, 4.81, 29.66], [-5.31, 1.93, 29.66], [-3.35, 2.74, 29.5], [-5.6, 5.62, 29.5]], "largest_force_eV_per_A": 0.039}, "notes_on_the_results": {"warnings": ["r²SCAN all but closes InN's gap, so its edges are less sure.", "In r²SCAN's narrower gaps the two crystals' bands overlap, so charge that passes between them may make the offsets too small."]}, "run_times": ["structure search with the learned potential PET-MAD and D3 (140 atoms): 279 s on 16 vCPUs (AMD EPYC).", "r²SCAN+rVV10 potentials and edges of a bulk crystal in our DFT code, 2 runs (4 atoms): 4 to 5 s each on 16 vCPUs (AMD EPYC).", "HSE06 band edges of a bulk crystal in our DFT code, 2 runs (4 atoms): 6 to 26 s each on 16 vCPUs (AMD EPYC, Intel Xeon).", "r²SCAN+rVV10 relaxation of a slab in our DFT code, 3 runs (52 to 140 atoms): 79 to 2,130 s each on 16 vCPUs (AMD EPYC).", "r²SCAN+rVV10 single point of a slab in our DFT code, 3 runs (52 to 140 atoms): 21 to 343 s each on 16 vCPUs (AMD EPYC)."]}